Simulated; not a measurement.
{"material": "P4/mmm MnAl(001) on P4/nmm Ba₂OTe(001)", "family": "metals on semiconductors and insulators", "design": {"substrate": "Ba2OTe", "film": "MnAl", "fit": 1}, "method": "Our DFT code. r²SCAN+rVV10 with PAW at 480 eV and a dipole correction, on two stoichiometric slabs that meet at one interface, in vacuum. A metal's slab is about 12 Å thick, and another's about 18 to 22 Å, or less in the densest crystals. The learned potential PET-MAD, with D3, thins the strained film, relaxes each slab's far face, and searches the placings of a few stored endings. It moves a magnetic metal, and some other magnets, only as a whole, and those thin as a usual metal does. For up to three pairs of endings, DFT then relaxes up to 6 Å on each side of the interface, with the rest of the film rigid, and the same atoms of each slab alone. The values are those of the pair with the highest work of separation less the cost of its two cuts, which is the potential's less what the bare slabs gain in DFT. Band edges are the unstrained bulk crystals' in HSE06, plus spin–orbit shifts from r²SCAN in VASP where an element is as heavy as Cu (in a magnet, only with Se, Br, Te or I). They are lined up by the atoms' potentials in each slab's middle, and followed to the interface along any field there. Where a metal's carriers enter r²SCAN's own bands, they are read just behind the relaxed atoms. The crystals were relaxed once beforehand in VASP's r²SCAN+rVV10, and PET-MAD ranked their faces.", "check_against_measurements": {"summary": "The barriers were compared with published measurements on 249 pairs, whatever face was measured and with a pair's two barriers related by its measured gap, and were 0.45 eV off for electrons and 0.53 for holes (root mean square), with the largest misses on wide gaps. Their differences between two substrates under one metal beat predicting none, though for electrons only narrowly without the gaps of over 5 eV, but those between two metals on one substrate didn't: they were 0.44 eV off against 0.38, though 70% of those measured at 0.2 eV or more had the right sign. The works were compared with those of 62 pairs, mostly from liquid drops on ceramics or glass and then raised by 28% (the median by which the solid metals' calculated surface energies exceed their liquids' measured surface tensions), and were 0.76 J/m² too high on average, most of all on nitrides, SiC and diamond, and their differences were worse than predicting none (1.04 against 0.54 J/m²). The dipole is unchecked. Where two metals' barriers were calculated to differ by 0.65 eV or more, the measured difference was typically a third of that, so a ranking of metals is the calculation's, and may not hold in real contacts. The 25 electron barriers that were calculated at 0.6 eV or less, with 1.5 eV or more for holes, were 0.5 eV too low on average. About a fifth of the library was added after this comparison: most of its magnets, ordered alloys and semimetals, every crystal of over 24 atoms, and those with Pr, Nd or a noble gas. Eleven electron barriers with those metals, seven of them Cr's, were then 0.77 eV off, or 0.43 without Cr on BN, which was 2.2 eV too low. Three more were stopped unfinished.", "properties": {"electron barrier": {"bar": "missed, with an error in a change of substrate of 0.63 eV, against a bar of 0.40 and 1.31 for predicting no change", "least_change_taken_as_resolved": "0.65 eV"}, "hole barrier": {"bar": "missed, with an error in a change of substrate of 0.80 eV, against a bar of 0.40 and 1.71 for predicting no change", "least_change_taken_as_resolved": "0.8 eV"}}, "failed": {"a barrier's change between two metals on one substrate": "an error of 0.44 eV, against a bar of 0.40 and 0.38 for predicting no change", "work of separation": "an error in a change of 1.04 J/m², against a bar of 0.45 and 0.54 for predicting no change"}}, "known_limit": "Against measurements of liquid metals on crystals with a gap, this method's works of separation did worse than predicting no change. They are those of ideal, clean faces, and can be many times the measured ones, above all on diamond, SiC and nitrides.", "no_result": "The electrons did not reach self-consistency.", "run_times": ["structure search with the learned potential PET-MAD and D3 (168 atoms): 207 s on 16 vCPUs (AMD EPYC).", "r²SCAN+rVV10 potentials and edges of a bulk crystal in our DFT code (8 atoms): 6 s on 16 vCPUs (AMD EPYC).", "HSE06 band edges of a bulk crystal in our DFT code (8 atoms): 8 s on 16 vCPUs (AMD EPYC).", "r²SCAN+rVV10 relaxation of a slab in our DFT code, 5 runs (64 to 168 atoms): 46 to 4,111 s each on 16 vCPUs (Intel Xeon).", "r²SCAN+rVV10 single point of a slab in our DFT code, 3 runs (64 to 104 atoms): 34 to 87 s each on 16 vCPUs (Intel Xeon).", "r²SCAN+rVV10 single point of a slab in our DFT code (168 atoms): 741 s on 60 vCPUs (Intel Xeon).", "r²SCAN+rVV10 relaxation of a slab in our DFT code, with no result as it stopped with an error, 2 runs: 5,696 to 6,105 s each on 16 vCPUs (Intel Xeon)."]}